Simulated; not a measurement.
{"subject": "Diffusion of Zr in place of Al, with one Al vacancy, along the Σ3 (112)[1-10] symmetric tilt boundary of IrAl (CsCl type)", "series": ["Vacancies, alone or with a guest, diffusing along the Σ3 (112)[1-10] symmetric tilt boundary of IrAl (CsCl type), in which the moving element changes", "Diffusion of Zr in place of Al, with one Al vacancy, along grain boundaries of IrAl (CsCl type), in which the boundary changes"], "method": "Plane-wave PAW r²SCAN, at a cutoff of 570 eV, with no spin–orbit coupling, zero-point energy, tunnelling or entropy. The periodic cell has 160 sites and one defect, 9.9 Å from its images. Its size is fixed, as are the atoms at its second boundary, 12.4 Å away. The perfect crystal's cell has 128 sites, and meshes that are about as dense. A learned potential proposed the defect's forms and the hops between them, some of several atoms at once, within about 4.5 Å of the boundary. An optimiser of ours then relaxed on r²SCAN's forces the forms that might be lowest, and the forms and saddles of the lowest routes, aiming at 0.03 eV/Å, on 4 k-points and with a Gaussian smearing of 0.25 eV. Those runs had no spin. It passed by those of the host's hops that the potential, corrected by the case's DFT results, put about 0.3 eV or more under their route's top. Hops in which atoms pass from site to site in a ring round the cell, or that take an antisite about half its width from the rest of the defect, were left out. Each relaxed hop was traced from end to end, in steps that move no atom by more than about 1 Å, so a short one may have no points but its ends and its top. No frequencies were calculated. Each energy is a single point on 27 k-points, with a search for lower electronic states, extrapolated from a smearing of 0.15 eV. There the program solves a few k-points and interpolates to the rest, and the search's trials take a coarser mesh. The other methods are such single points on r²SCAN's deciding structures, on 27 k-points, scaled to their own volume of IrAl: PBEsol (330 eV, lengths × 0.9984) and RPBE (330 eV, lengths × 1.0128). Lengths, charges and moments are r²SCAN's. A route is a chain of hops that carries Zr on without end, at least partly along the named direction, and its migration barrier is its highest point over that defect's lowest form. A guest and its vacancy or extra atom travel together, within about half the cell's width, so routes on which they part are left out. Of the host's atoms only Al was sent from site to site, so forms and routes with antisites weren't sought, though any that turned up count. They could raise or lower the barrier. Each migration barrier counts from the lowest state in its own cell, so where the boundary binds the mover it can have a higher one than the crystal and still carry more.", "known_errors": "In random cases without a gap, a second search, twice as hard and on another potential, changed the easiest direction's value by 0.03 eV on average (2% of the mean value), and by over 0.1 eV in 4 of 32, and the other direction's by 0.02 eV on average (1% of the mean value), and by over 0.1 eV in 3 of 32. In tests, mostly of metals' grain boundaries, a new search in a cell of about twice the area changed the easiest direction's value by 0.15 eV on average (8% of the mean value), and by over 0.1 eV in 7 of 12, and the other direction's by 0.13 eV on average (6% of the mean value), and by over 0.1 eV in 3 of 11. One ordered boundary or interface at 0 K isn't a real one, which is more disordered and has many routes. Perfect IrAl is barely stable against vacancies, and in r²SCAN slightly unstable. ", "lab_check": "Too few measurements could be compared to pass or fail our migration barriers in conducting compounds. The mean error of r²SCAN was 1.56 eV for 3 loosely measured activation energies of guests in films of TiN (205% of their size, with all of ours too high). Such measurements disagree widely, and a film may have open gaps between its grains.", "clean_boundary": {"method": "r²SCAN", "crystal": "CsCl type", "sigma": 3, "disorientation_deg": 60.0, "energy_J_m2": 0.603, "excess_volume_A": 0.17, "work_of_separation_J_m2": 4.16, "roomiest_hole_radius_A": 1.9, "roomiest_hole_radius_in_the_bulk_A": 1.67, "repeat_in_coincidence_cells": 1, "found_by": "A search of 1,282 trials on interatomic potentials, ranked by the learned PET-MAD, varied the grains' slide, the boundary's number of atoms and its repeat, at the crystal's composition. r²SCAN relaxed the lowest candidates, and this is the lowest of those that ended soundly, or the simplest that ties with it."}, "in_the_perfect_crystal": [{"defect": "Zr in place of Al, with one Al vacancy", "searched": {"PET-MAD": {"starts": 20, "forms": 4, "paths": 3}, "r²SCAN": {"forms": 4, "paths": 1}}, "forms": [{"form": "A", "Zr": {"neighbours_A": {"Ir": [2.65, 2.66, 2.66, 2.66, 2.67, 2.68, 2.68, 2.7], "Al": [3.01, 3.01, 3.01, 3.05, 3.05, 3.05]}, "next_atom_beyond_those_A": 4.22, "Voronoi_volume_A3": 14.4, "from_the_nearest_Al_site_A": 0.04, "Bader_charge_e": 1.79}, "emptiest_Al_site_before_it_was_emptied": {"neighbours_A": {"Ir": [2.59, 2.59, 2.59, 2.59, 2.59, 2.59, 2.59, 2.59], "Al": [2.99, 2.99, 2.99, 2.99, 2.99, 2.99]}, "next_atom_beyond_those_A": 4.23, "Voronoi_volume_A3": 13.4}, "nearest_atom_to_that_site_now_A": 2.49, "Zr_to_that_A": 5.14, "over_the_lowest_form_eV": {"r²SCAN": 0.0}}, {"form": "B", "Zr": {"neighbours_A": {"Ir": [2.63, 2.63, 2.63, 2.63, 2.7, 2.7, 2.7, 2.7], "Al": [3.01, 3.01, 3.01, 3.01, 3.09]}, "next_atom_beyond_those_A": 4.15, "Voronoi_volume_A3": 14.8, "from_the_nearest_Al_site_A": 0.08, "Bader_charge_e": 1.77}, "emptiest_Al_site_before_it_was_emptied": {"neighbours_A": {"Ir": [2.59, 2.59, 2.59, 2.59, 2.59, 2.59, 2.59, 2.59], "Al": [2.99, 2.99, 2.99, 2.99, 2.99, 2.99]}, "next_atom_beyond_those_A": 4.23, "Voronoi_volume_A3": 13.4}, "nearest_atom_to_that_site_now_A": 2.6, "Zr_to_that_A": 2.91, "over_the_lowest_form_eV": {"r²SCAN": 0.03}}, {"form": "C", "Zr": {"neighbours_A": {"Ir": [2.65, 2.65, 2.66, 2.67, 2.67, 2.67, 2.68, 2.68], "Al": [3.01, 3.01, 3.01, 3.01, 3.04, 3.04]}, "next_atom_beyond_those_A": 4.23, "Voronoi_volume_A3": 14.3, "from_the_nearest_Al_site_A": 0.03, "Bader_charge_e": 1.78}, "emptiest_Al_site_before_it_was_emptied": {"neighbours_A": {"Ir": [2.59, 2.59, 2.59, 2.59, 2.59, 2.59, 2.59, 2.59], "Al": [2.99, 2.99, 2.99, 2.99, 2.99, 2.99]}, "next_atom_beyond_those_A": 4.23, "Voronoi_volume_A3": 13.4}, "nearest_atom_to_that_site_now_A": 2.57, "Zr_to_that_A": 4.21, "over_the_lowest_form_eV": {"r²SCAN": 0.07}}], "main_hops": [{"hop": 1, "between_forms": ["B", "B"], "atoms_that_move_A": [["Zr", 2.83]], "Zr_at_the_top": {"neighbours_A": {"Ir": [2.46, 2.46, 2.46, 2.46]}, "next_atom_beyond_those_A": 3.3, "Voronoi_volume_A3": 18.7, "Bader_charge_e": 1.75}, "top_over_its_two_ends_eV": {"r²SCAN": [3.31, 3.31]}, "top_over_the_lowest_form_eV": {"r²SCAN": 3.34}}], "lowest_route_in_any_direction": {"hops_in_a_repeat": 5, "repeat_A": 2.99, "highest_hop": 1, "migration_barrier_eV": {"r²SCAN": 3.34, "PBEsol": 3.28, "RPBE": 3.02}}}], "at_the_boundary": [{"defect": "Zr in place of Al, with one Al vacancy", "searched": {"PET-MAD": {"starts": 76, "forms": 52, "paths": 98}, "r²SCAN": {"forms": 10, "paths": 5}}, "forms": [{"form": "A", "Zr": {"height_A": 0.76, "neighbours_A": {"Ir": [2.66, 2.66, 2.71, 2.71, 2.88, 2.88, 3.06, 3.31, 3.33], "Al": [2.93, 2.93, 3.19, 3.2, 3.41]}, "next_atom_beyond_those_A": 3.99, "Voronoi_volume_A3": 18.0, "from_the_nearest_Al_site_A": 0.57, "Bader_charge_e": 1.85}, "emptiest_Al_site_before_it_was_emptied": {"height_A": 1.33, "neighbours_A": {"Ir": [2.58, 2.58, 2.58, 2.58, 2.61, 2.65, 2.65], "Al": [2.67, 2.95, 2.95, 2.98, 3.03, 3.03]}, "next_atom_beyond_those_A": 3.73, "Voronoi_volume_A3": 13.9}, "nearest_atom_to_that_site_now_A": 2.1, "Zr_to_that_A": 2.1, "over_the_lowest_form_eV": {"r²SCAN": 0.0}}, {"form": "B", "Zr": {"height_A": 0.06, "neighbours_A": {"Ir": [2.63, 2.67, 2.71, 2.72, 2.72, 2.74, 2.75, 2.76], "Al": [2.97, 3.01, 3.06, 3.08, 3.14]}, "next_atom_beyond_those_A": 4.09, "Voronoi_volume_A3": 15.5, "from_the_nearest_Al_site_A": 0.1, "Bader_charge_e": 1.79}, "emptiest_Al_site_before_it_was_emptied": {"height_A": 1.33, "neighbours_A": {"Ir": [2.58, 2.58, 2.58, 2.58, 2.61, 2.65, 2.65], "Al": [2.67, 2.95, 2.95, 2.98, 3.03, 3.03]}, "next_atom_beyond_those_A": 3.73, "Voronoi_volume_A3": 13.9}, "nearest_atom_to_that_site_now_A": 2.43, "Zr_to_that_A": 2.94, "over_the_lowest_form_eV": {"r²SCAN": 0.49}}, {"form": "C", "Zr": {"height_A": 0.06, "neighbours_A": {"Ir": [2.66, 2.66, 2.68, 2.68, 2.69, 2.74, 2.74, 2.78], "Al": [3.04, 3.04, 3.06, 3.06, 3.13]}, "next_atom_beyond_those_A": 4.2, "Voronoi_volume_A3": 15.4, "from_the_nearest_Al_site_A": 0.06, "Bader_charge_e": 1.78}, "emptiest_Al_site_before_it_was_emptied": {"height_A": 2.49, "neighbours_A": {"Ir": [2.55, 2.55, 2.58, 2.6, 2.62, 2.62, 2.63, 2.63], "Al": [2.95, 2.95, 3.01, 3.01, 3.02, 3.06]}, "next_atom_beyond_those_A": 4.23, "Voronoi_volume_A3": 13.5}, "nearest_atom_to_that_site_now_A": 2.57, "Zr_to_that_A": 3.01, "over_the_lowest_form_eV": {"r²SCAN": 0.89}}, {"form": "D", "Zr": {"height_A": 1.23, "neighbours_A": {"Ir": [2.64, 2.66, 2.69, 2.69, 2.7, 2.71, 2.71], "Al": [2.73, 3.02, 3.03, 3.03, 3.04, 3.05]}, "next_atom_beyond_those_A": 3.58, "Voronoi_volume_A3": 15.0, "from_the_nearest_Al_site_A": 0.12, "Bader_charge_e": 1.73}, "emptiest_Al_site_before_it_was_emptied": {"height_A": 1.33, "neighbours_A": {"Ir": [2.58, 2.58, 2.58, 2.58, 2.61, 2.65, 2.65], "Al": [2.67, 2.95, 2.95, 2.98, 3.03, 3.03]}, "next_atom_beyond_those_A": 3.73, "Voronoi_volume_A3": 13.9}, "nearest_atom_to_that_site_now_A": 2.32, "Zr_to_that_A": 4.95, "over_the_lowest_form_eV": {"r²SCAN": 1.09}}, {"form": "E", "Zr": {"height_A": 1.18, "neighbours_A": {"Ir": [2.65, 2.68, 2.7, 2.71, 2.71, 2.72, 2.74], "Al": [2.74, 3.02, 3.04, 3.04, 3.05, 3.09]}, "next_atom_beyond_those_A": 3.53, "Voronoi_volume_A3": 15.3, "from_the_nearest_Al_site_A": 0.17, "Bader_charge_e": 1.73}, "emptiest_Al_site_before_it_was_emptied": {"height_A": 2.49, "neighbours_A": {"Ir": [2.55, 2.55, 2.58, 2.6, 2.62, 2.62, 2.63, 2.63], "Al": [2.95, 2.95, 3.01, 3.01, 3.02, 3.06]}, "next_atom_beyond_those_A": 4.23, "Voronoi_volume_A3": 13.5}, "nearest_atom_to_that_site_now_A": 2.54, "Zr_to_that_A": 4.6, "over_the_lowest_form_eV": {"r²SCAN": 1.32}}, {"form": "F", "Zr": {"height_A": 1.18, "neighbours_A": {"Ir": [2.61, 2.65, 2.7, 2.74, 2.75, 2.76, 2.76], "Al": [2.7, 3.02, 3.02, 3.06, 3.15]}, "next_atom_beyond_those_A": 3.46, "Voronoi_volume_A3": 16.0, "from_the_nearest_Al_site_A": 0.22, "Bader_charge_e": 1.74}, "emptiest_Al_site_before_it_was_emptied": {"height_A": 0.0, "neighbours_A": {"Ir": [2.59, 2.59, 2.66, 2.66, 2.67, 2.67, 2.67, 2.67], "Al": [3.03, 3.03, 3.03, 3.03, 3.06, 3.06]}, "next_atom_beyond_those_A": 4.23, "Voronoi_volume_A3": 14.3}, "nearest_atom_to_that_site_now_A": 2.59, "Zr_to_that_A": 2.83, "over_the_lowest_form_eV": {"r²SCAN": 1.49}}, {"form": "G", "Zr": {"height_A": 2.4, "neighbours_A": {"Ir": [2.62, 2.62, 2.63, 2.65, 2.7, 2.73, 2.73, 2.75], "Al": [2.98, 2.99, 3.03, 3.03, 3.14]}, "next_atom_beyond_those_A": 4.15, "Voronoi_volume_A3": 15.0, "from_the_nearest_Al_site_A": 0.12, "Bader_charge_e": 1.77}, "emptiest_Al_site_before_it_was_emptied": {"height_A": 0.0, "neighbours_A": {"Ir": [2.59, 2.59, 2.66, 2.66, 2.67, 2.67, 2.67, 2.67], "Al": [3.03, 3.03, 3.03, 3.03, 3.06, 3.06]}, "next_atom_beyond_those_A": 4.23, "Voronoi_volume_A3": 14.3}, "nearest_atom_to_that_site_now_A": 2.63, "Zr_to_that_A": 2.94, "over_the_lowest_form_eV": {"r²SCAN": 1.55}}], "main_hops": [{"hop": 1, "between_forms": ["B", "F"], "atoms_that_move_A": [["Zr", 2.74]], "Zr_at_the_top": {"height_A": 0.66, "neighbours_A": {"Ir": [2.49, 2.52, 2.52, 2.81], "Al": [2.67]}, "next_atom_beyond_those_A": 3.2, "Voronoi_volume_A3": 19.2, "Bader_charge_e": 1.71}, "top_over_its_two_ends_eV": {"r²SCAN": [2.6, 1.6]}, "top_over_the_lowest_form_eV": {"r²SCAN": 3.09}}, {"hop": 2, "between_forms": ["D", "E"], "atoms_that_move_A": [["Al", 2.86]], "Al_at_the_top": {"height_A": 1.83, "neighbours_A": {"Ir": [2.31, 2.32, 2.33, 2.37]}, "next_atom_beyond_those_A": 3.09, "Voronoi_volume_A3": 17.3, "Bader_charge_e": 2.16}, "top_over_its_two_ends_eV": {"r²SCAN": [2.23, 2.0]}, "top_over_the_lowest_form_eV": {"r²SCAN": 3.32}}, {"hop": 3, "between_forms": ["G", "C"], "atoms_that_move_A": [["Zr", 2.89]], "Zr_at_the_top": {"height_A": 1.19, "neighbours_A": {"Ir": [2.47, 2.49, 2.5, 2.54]}, "next_atom_beyond_those_A": 3.21, "Voronoi_volume_A3": 19.5, "Bader_charge_e": 1.76}, "top_over_its_two_ends_eV": {"r²SCAN": [2.55, 3.22]}, "top_over_the_lowest_form_eV": {"r²SCAN": 4.1}}], "lowest_route_along_[1-10]": {"hops_in_a_repeat": 10, "repeat_A": {"[1-10]": 4.24, "[11-1]": 0.0}, "highest_hop": 2, "migration_barrier_eV": {"r²SCAN": 3.32, "PBEsol": 3.2, "RPBE": 2.91}}, "lowest_route_along_[11-1]": {"hops_in_a_repeat": 11, "repeat_A": {"[1-10]": 0.0, "[11-1]": 5.18}, "highest_hop": 3, "migration_barrier_eV": {"r²SCAN": 4.1, "PBEsol": 3.98, "RPBE": 3.65}}}], "result": {"in the perfect crystal": {"migration_barrier_eV": {"r²SCAN": 3.34, "PBEsol": 3.28, "RPBE": 3.02}}, "along [1-10]": {"migration_barrier_eV": {"r²SCAN": 3.32, "PBEsol": 3.2, "RPBE": 2.91}}, "along [11-1]": {"migration_barrier_eV": {"r²SCAN": 4.1, "PBEsol": 3.98, "RPBE": 3.65}}, "segregation_energy_eV_negative_if_bound": {"r²SCAN": -0.86, "PBEsol": -0.73, "RPBE": -0.67}, "easiest_top_over_the_lowest_state_in_the_perfect_crystal_eV": {"r²SCAN": 2.46, "PBEsol": 2.47, "RPBE": 2.24}, "easiest_direction_less_the_perfect_crystal_eV": {"r²SCAN": -0.02, "PBEsol": -0.08, "RPBE": -0.11}, "agreement": "In PBEsol and RPBE the migration barrier is lower along the boundary. In r²SCAN the difference is within 0.05 eV of zero. They span 0.09 eV, or 82% of the largest.", "with_the_segregation_energy_counted": {"about": "That difference plus the segregation energy is the change in the activation energy of the flux that this defect carries, while it's dilute and in equilibrium with the perfect crystal. A strongly bound one soon fills its sites, and then gains less. Another defect may carry more.", "easiest_direction_less_the_perfect_crystal_eV": {"r²SCAN": -0.88, "PBEsol": -0.81, "RPBE": -0.78}, "agreement": "The methods agree on the sign. In r²SCAN, PBEsol and RPBE that flux has a lower activation energy along the boundary. They span 0.10 eV, or 11% of the largest."}, "log10_rates": {"about": "The common logarithm of (kT/h) exp(−E/kT), per second, with that migration barrier as E. The prefactor is assumed, and entropies and correlation are left out, so it may be off by a few powers of ten. It's for a defect that is already there.", "at_100_C": {"easiest direction": {"r²SCAN": -31.9, "PBEsol": -30.3, "RPBE": -26.4, "spread": 5.5}, "perfect crystal": {"r²SCAN": -32.2, "PBEsol": -31.4, "RPBE": -27.9, "spread": 4.3}}, "at_400_C": {"easiest direction": {"r²SCAN": -11.7, "PBEsol": -10.8, "RPBE": -8.6, "spread": 3.1}, "perfect crystal": {"r²SCAN": -11.9, "PBEsol": -11.4, "RPBE": -9.5, "spread": 2.4}}}}, "structures": {"of": "Zr in place of Al, with one Al vacancy, at the boundary, relaxed in r²SCAN", "cell_A": [[8.4672, 5.1851, 0.0], [-8.4672, 5.1851, 0.0], [0.0, 0.0, 24.7844]], "boundary_at_z_A": 12.39, "symbols": "Ir Ir Ir Ir Ir Ir Ir Ir Ir Ir Ir Ir Al Al Al Al Al Al Al Al Al Al Al Al Ir Ir Ir Ir Ir Ir Ir Ir Ir Ir Ir Ir Ir Ir Ir Ir Ir Ir Ir Ir Ir Ir Ir Ir Ir Ir Ir Ir Ir Ir Ir Ir Ir Ir Ir Ir Ir Ir Ir Ir Ir Ir Ir Ir Ir Ir Ir Ir Ir Ir Ir Ir Ir Ir Ir Ir Ir Ir Ir Ir Ir Ir Ir Ir Ir Ir Ir Ir Al Al Al Al Al Al Al Al Al Al Al Al Al Al Al Al Al Al Al Al Al Al Al Al Al Al Al Al Al Al Al Al Al Al Al Al Al Al Al Al Al Al Al Al Al Al Al Al Al Al Al Al Al Al Al Al Al Al Al Al Al Al Al Al Al Al Zr", "lowest_form_A": [[-2.12, 6.96, 0.0], [-4.23, 8.66, 1.37], [-4.23, 8.66, 23.42], [2.12, 1.78, 0.0], [0.0, 3.48, 1.37], [0.0, 3.48, 23.42], [2.12, 6.96, 0.0], [0.0, 8.66, 1.37], [0.0, 8.66, 23.42], [6.35, 6.96, 0.0], [4.23, 8.66, 1.37], [4.23, 8.66, 23.42], [-2.12, 9.56, 0.0], [-4.23, 6.09, 1.33], [-4.23, 6.09, 23.45], [2.12, 4.37, 0.0], [0.0, 0.9, 1.33], [0.0, 0.9, 23.45], [2.12, 9.56, 0.0], [0.0, 6.09, 1.33], [0.0, 6.09, 23.45], [6.35, 9.56, 0.0], [4.23, 6.09, 1.33], [4.23, 6.09, 23.45], [-2.12, 5.2, 2.53], [-4.23, 6.92, 3.79], [-2.12, 8.65, 4.99], [-4.23, 5.19, 6.2], [-2.12, 6.92, 7.42], [-4.23, 8.64, 8.69], [-2.1, 10.37, 9.91], [-4.24, 6.83, 11.04], [-1.86, 8.57, 12.4], [-4.23, 6.92, 13.72], [-2.13, 10.35, 14.9], [-4.23, 8.62, 16.16], [-2.1, 6.9, 17.36], [-4.23, 5.18, 18.58], [-2.12, 8.64, 19.8], [-4.23, 6.92, 21.0], [-2.12, 5.2, 22.26], [2.12, 0.02, 2.53], [-0.0, 1.74, 3.78], [2.12, 3.46, 4.99], [-0.0, 0.0, 6.2], [2.12, 1.73, 7.42], [0.0, 3.45, 8.62], [2.1, 5.18, 9.91], [-0.0, 1.73, 11.02], [1.86, 3.38, 12.39], [0.0, 1.72, 13.78], [2.13, 5.16, 14.9], [-0.0, 3.43, 16.17], [2.1, 1.71, 17.36], [-0.01, -0.01, 18.59], [2.12, 3.45, 19.8], [-0.0, 1.73, 21.01], [2.12, 0.01, 22.26], [2.12, 5.2, 2.53], [-0.0, 6.92, 3.78], [2.12, 8.65, 4.98], [0.0, 5.19, 6.2], [2.12, 6.91, 7.42], [-0.0, 8.64, 8.62], [2.12, 10.36, 9.85], [0.0, 6.91, 11.02], [2.13, 8.61, 12.39], [-0.0, 6.9, 13.78], [2.12, 10.36, 14.93], [0.0, 8.62, 16.17], [2.13, 6.9, 17.37], [0.01, 5.17, 18.59], [2.12, 8.64, 19.81], [0.0, 6.92, 21.01], [2.12, 5.2, 22.26], [6.35, 5.2, 2.53], [4.23, 6.92, 3.78], [6.35, 8.65, 4.98], [4.23, 5.19, 6.22], [6.35, 6.91, 7.42], [4.24, 8.64, 8.62], [6.35, 10.36, 9.85], [4.23, 6.94, 11.04], [6.33, 8.62, 12.39], [4.24, 6.89, 13.73], [6.35, 10.36, 14.93], [4.23, 8.63, 16.16], [6.34, 6.9, 17.37], [4.23, 5.18, 18.58], [6.35, 8.64, 19.81], [4.23, 6.92, 21.01], [6.35, 5.2, 22.26], [-2.12, 7.79, 2.5], [-4.24, 9.52, 3.76], [-2.12, 6.06, 4.97], [-4.23, 7.79, 6.23], [-2.13, 9.51, 7.46], [-4.23, 6.04, 8.64], [-2.13, 7.79, 9.92], [-2.12, 6.01, 12.4], [-2.16, 7.81, 14.86], [-4.23, 6.06, 16.12], [-2.13, 9.49, 17.33], [-4.23, 7.78, 18.55], [-2.12, 6.05, 19.8], [-4.23, 9.51, 21.03], [-2.12, 7.78, 22.28], [2.12, 2.6, 2.5], [0.0, 4.33, 3.75], [2.12, 0.87, 4.97], [-0.0, 2.6, 6.2], [2.13, 4.32, 7.46], [-0.01, 0.86, 8.65], [2.13, 2.6, 9.92], [-0.06, 4.32, 11.06], [2.12, 0.82, 12.4], [-0.04, 4.32, 13.75], [2.16, 2.62, 14.86], [-0.03, 0.83, 16.13], [2.13, 4.31, 17.33], [-0.0, 2.58, 18.58], [2.12, 0.86, 19.8], [0.0, 4.33, 21.03], [2.12, 2.6, 22.28], [2.12, 7.79, 2.5], [-0.0, 9.52, 3.75], [2.12, 6.05, 4.98], [0.0, 7.78, 6.2], [2.12, 9.51, 7.43], [0.01, 6.04, 8.65], [2.12, 7.77, 9.9], [0.06, 9.51, 11.06], [2.02, 6.03, 12.45], [0.04, 9.5, 13.75], [2.14, 7.76, 14.88], [0.04, 6.02, 16.13], [2.12, 9.5, 17.35], [0.0, 7.77, 18.58], [2.12, 6.04, 19.81], [-0.0, 9.51, 21.03], [2.12, 7.78, 22.29], [6.35, 7.79, 2.5], [4.23, 9.52, 3.75], [6.35, 6.05, 4.98], [4.23, 7.78, 6.2], [6.35, 9.51, 7.43], [4.23, 6.02, 8.69], [6.35, 7.77, 9.9], [4.23, 9.48, 11.07], [6.45, 6.03, 12.45], [4.23, 9.48, 13.73], [6.33, 7.76, 14.88], [4.24, 5.99, 16.08], [6.35, 9.5, 17.35], [4.23, 7.77, 18.58], [6.35, 6.04, 19.81], [4.23, 9.52, 21.03], [6.35, 7.78, 22.29], [-4.23, 9.48, 11.63]], "top_of_the_easiest_route_A": [[-2.12, 6.96, 0.0], [-4.23, 8.66, 1.37], [-4.23, 8.66, 23.42], [2.12, 1.78, 0.0], [0.0, 3.48, 1.37], [0.0, 3.48, 23.42], [2.12, 6.96, 0.0], [0.0, 8.66, 1.37], [0.0, 8.66, 23.42], [6.35, 6.96, 0.0], [4.23, 8.66, 1.37], [4.23, 8.66, 23.42], [-2.12, 9.56, 0.0], [-4.23, 6.09, 1.33], [-4.23, 6.09, 23.45], [2.12, 4.37, 0.0], [0.0, 0.9, 1.33], [0.0, 0.9, 23.45], [2.12, 9.56, 0.0], [0.0, 6.09, 1.33], [0.0, 6.09, 23.45], [6.35, 9.56, 0.0], [4.23, 6.09, 1.33], [4.23, 6.09, 23.45], [-2.12, 5.2, 2.52], [-4.23, 6.91, 3.77], [-2.11, 8.64, 4.96], [-4.23, 5.17, 6.18], [-2.11, 6.89, 7.4], [-4.22, 8.6, 8.57], [-2.04, 10.36, 9.8], [-4.21, 6.8, 10.98], [-1.98, 8.58, 12.42], [-4.26, 6.92, 13.72], [-2.13, 10.34, 14.94], [-4.24, 8.63, 16.23], [-2.12, 6.91, 17.4], [-4.23, 5.18, 18.59], [-2.12, 8.65, 19.82], [-4.24, 6.92, 21.02], [-2.12, 5.2, 22.27], [2.12, 0.01, 2.52], [0.0, 1.73, 3.77], [2.12, 3.45, 4.96], [0.01, -0.02, 6.18], [2.13, 1.7, 7.37], [0.0, 3.44, 8.6], [2.06, 5.16, 9.84], [0.0, 1.68, 10.98], [2.14, 3.27, 12.15], [-0.07, 1.56, 13.69], [2.16, 5.36, 15.1], [-0.06, 3.46, 16.27], [2.11, 1.72, 17.4], [-0.02, 0.0, 18.6], [2.11, 3.48, 19.84], [-0.0, 1.74, 21.02], [2.12, 0.02, 22.27], [2.12, 5.2, 2.52], [0.0, 6.91, 3.77], [2.12, 8.63, 4.96], [0.0, 5.17, 6.18], [2.12, 6.89, 7.4], [0.01, 8.61, 8.6], [2.12, 10.32, 9.83], [0.0, 6.85, 11.06], [2.14, 8.56, 12.38], [0.02, 6.91, 13.8], [2.12, 10.37, 14.92], [-0.02, 8.64, 16.21], [2.11, 6.96, 17.45], [-0.0, 5.2, 18.62], [2.11, 8.67, 19.84], [-0.0, 6.93, 21.03], [2.12, 5.21, 22.28], [6.35, 5.2, 2.52], [4.24, 6.91, 3.77], [6.35, 8.64, 4.97], [4.24, 5.17, 6.18], [6.35, 6.9, 7.39], [4.24, 8.62, 8.6], [6.38, 10.32, 9.86], [4.23, 6.94, 10.99], [6.23, 8.56, 12.35], [4.23, 6.86, 13.75], [6.33, 10.37, 14.93], [4.24, 8.63, 16.17], [6.35, 6.91, 17.39], [4.22, 5.19, 18.63], [6.35, 8.65, 19.82], [4.23, 6.93, 21.02], [6.35, 5.2, 22.27], [-2.12, 7.78, 2.49], [-4.23, 9.51, 3.74], [-2.11, 6.04, 4.96], [-4.22, 7.76, 6.17], [-2.11, 9.49, 7.4], [-4.21, 6.0, 8.62], [-2.08, 7.73, 9.89], [-2.13, 5.98, 12.46], [-4.36, 9.44, 13.92], [-2.14, 7.76, 14.9], [-4.25, 6.07, 16.1], [-2.14, 9.51, 17.36], [-4.25, 7.78, 18.61], [-2.12, 6.05, 19.83], [-4.24, 9.52, 21.05], [-2.12, 7.79, 22.29], [2.12, 2.6, 2.49], [0.0, 4.33, 3.74], [2.12, 0.85, 4.94], [0.0, 2.59, 6.19], [2.12, 4.31, 7.42], [0.03, 0.85, 8.6], [2.11, 2.53, 9.79], [-0.04, 4.26, 11.28], [2.12, 0.76, 12.42], [1.13, 3.49, 14.22], [0.03, 0.88, 16.13], [2.11, 4.3, 17.38], [0.01, 2.59, 18.61], [2.11, 0.88, 19.8], [-0.0, 4.34, 21.05], [2.12, 2.6, 22.29], [2.12, 7.78, 2.49], [0.0, 9.51, 3.74], [2.12, 6.04, 4.96], [0.0, 7.76, 6.19], [2.12, 9.48, 7.41], [-0.01, 6.02, 8.65], [2.1, 7.74, 9.89], [0.03, 9.46, 11.07], [2.05, 5.92, 12.49], [0.03, 9.41, 13.76], [2.12, 7.86, 14.9], [-0.04, 6.04, 16.15], [2.11, 9.52, 17.36], [-0.01, 7.79, 18.61], [2.11, 6.06, 19.84], [-0.0, 9.52, 21.04], [2.12, 7.79, 22.29], [6.35, 7.78, 2.49], [4.24, 9.51, 3.74], [6.35, 6.04, 4.96], [4.24, 7.76, 6.18], [6.36, 9.49, 7.42], [4.23, 6.02, 8.63], [6.37, 7.76, 9.88], [4.23, 9.47, 11.06], [6.37, 6.0, 12.4], [4.24, 9.48, 13.74], [6.38, 7.8, 14.85], [4.28, 6.06, 16.19], [6.32, 9.53, 17.36], [4.23, 7.79, 18.6], [6.35, 6.06, 19.82], [4.23, 9.52, 21.04], [6.35, 7.79, 22.29], [-4.18, 9.49, 11.14]]}, "run_times": ["search for forms and paths on the learned potential PET-MAD (159 atoms): 1,067 s on 16 vCPUs (AMD EPYC).", "force constants on the learned potential PET-MAD, from which DFT's optimiser starts, 5 runs (159 atoms): 52 to 225 s each on 8 vCPUs (AMD EPYC, Intel Xeon).", "r²SCAN relaxations of forms, paths and saddles in the DFT code, 5 runs (159 atoms): 23 to 91 s each on one H100.", "search for forms and paths on the learned potential PET-MAD, 7 runs (127 to 159 atoms): 3 to 137 s each on 8 vCPUs (AMD EPYC, Intel Xeon).", "r²SCAN single point, with a search for lower electronic states, in the DFT code, 14 runs (127 to 159 atoms): 36 to 54 s each on one H100.", "PBEsol stresses of the perfect crystal, for its lattice, in the DFT code (2 atoms): 8 s on 16 vCPUs (AMD EPYC).", "PBEsol single point, with a search for lower electronic states, in the DFT code, 6 runs (127 to 159 atoms): 18 to 25 s each on one H100.", "RPBE stresses of the perfect crystal, for its lattice, in the DFT code (2 atoms): 8 s on 16 vCPUs (AMD EPYC).", "RPBE single point, with a search for lower electronic states, in the DFT code, 6 runs (127 to 159 atoms): 18 to 23 s each on one H100.", "r²SCAN single point, with a search for lower electronic states, in the DFT code, 2 runs (128 to 160 atoms): 322 to 694 s each on 16 vCPUs (AMD EPYC).", "PBEsol single point, with a search for lower electronic states, in the DFT code, 2 runs (128 to 160 atoms): 93 to 241 s each on 16 vCPUs (AMD EPYC).", "RPBE single point, with a search for lower electronic states, in the DFT code, 2 runs (128 to 160 atoms): 83 to 266 s each on 16 vCPUs (AMD EPYC).", "r²SCAN relaxations of forms, paths and saddles in the DFT code, 4 runs (127 atoms): 238 to 841 s each on 8 vCPUs (AMD EPYC 9755)."]}